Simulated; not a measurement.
{"formula": "Fr4BrCl3", "space_group": "Cmmm", "property": "orbital make-up of the electronic states", "method": {"name": "r²SCAN+rVV10, with Löwdin's projections of the states", "program": "our DFT code", "known_error": "In our tests on 61 crystals, our DFT code and VASP agreed within 0.05 eV on a centre and 1 point on a share nine times in ten, but another choice of orbitals often changes a share by 10 to 60% of itself, and typically moves a centre by 0.1 eV, or by 0.3 for an early metal's d and 0.7 for a metal's p."}, "notes": ["Our DFT code projects the states on free atoms' orbitals, made orthogonal by Löwdin's method, and our own script averages over energy, so counts and shares are approximate.", "A shell's centre is the mean energy of the middle 80% of its filled states, over all its element's atoms, and its marks are the means around their 10% and 90% points. Its count includes its share of the bonds, so a formally empty shell has one too.", "Energies are from the valence-band top, and states are counted down to −17 eV. A shell may have gaps between its marks, so its centre is a mean and needn't be a level. Weight in a distant band can pull a mark far out, and the centre too.", "The shares of the highest filled and the lowest empty state are means over any states that are degenerate with them. Those within 0.3 eV can differ, since a flatter band nearby can outweigh that state.", "These states are calculated without spin–orbit coupling, which would split Br 4p.", "The remaining notes are on the crystal's structure and ground state.", "Nearly all the compounds of Fr from which the hull is built are copies of like elements' compounds, so a missing competing phase is likelier than usual.", "The gap of a halide in r²SCAN+rVV10 is typically 25 to 35% too narrow, by our tests.", "With spin–orbit coupling a gap in r²SCAN+rVV10 is usually too narrow, so it needn't be nearer the real one than the gap without."], "caution": "Some of these results are doubtful; see the notes after them.", "values": {"filled_shells": {"Br 4p": {"electrons_per_atom": 5.8, "centre_eV": -0.2, "lower_mark_eV": -0.9, "upper_mark_eV": -0.1}, "Cl 3p": {"electrons_per_atom": 5.8, "centre_eV": -0.53, "lower_mark_eV": -1.0, "upper_mark_eV": -0.2}}, "shares_within_0.3_eV_of_the_valence_band_top_percent": {"Br 4p": 53, "Cl 3p": 41, "the rest": 6}, "shares_within_0.3_eV_of_the_conduction_band_bottom_percent": {"Cl 3p": 1, "the rest": 99}, "shares_of_the_highest_filled_state_percent": {"Br 4p": 67, "Cl 3p": 24, "the rest": 9}, "shares_of_the_lowest_empty_state_percent": {"the rest": 100}}, "structure": {"cell": {"a": 10.105, "b": 14.291, "c": 5.052}, "sites": [["Fr", "4g", 0.2413, 0, 0], ["Fr", "4j", 0, 0.2458, 0.5], ["Br", "2c", 0.5, 0, 0.5], ["Cl", "2d", 0, 0, 0.5], ["Cl", "4e", 0.25, 0.25, 0]], "relaxed_in": "r²SCAN+rVV10", "starting_structure": "a guess, made by putting other elements into another crystal's structure, with its cell estimated from like compounds, by learned potentials and a fit to DFT's volumes"}, "ground_state": {"method": "r²SCAN+rVV10", "program": "our DFT code", "energy_above_hull_meV_per_atom": 52, "magnetic_order": "none"}, "notes_on_the_results": {"notes": ["The rest of the states lies in shells that aren't named, such as most elements' outer s, or in no orbital, as between the atoms. At the conduction-band bottom it is so large that the named shells are a poor description. Most metals' empty p shells aren't projected on, so their neighbours' counts and shares take in part of that weight."]}, "run_times": {"this_property": ["Our DFT code, r²SCAN+rVV10 single point with density of states (8 atoms, 45 k-points, 539-point k-mesh for the density of states): 34 s on 16 vCPUs (Intel Xeon)."]}}